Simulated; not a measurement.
{"material": "I4/mmm Gd₂BiO₂(001) on Pnma SrTa₂O₆(100)", "family": "metals on semiconductors and insulators", "design": {"substrate": "SrTa2O6", "film": "Gd2BiO2", "fit": 1}, "method": "One abrupt interface between two stoichiometric slabs in vacuum, at 0 K, with the film strained to the substrate. Indices are on the axes of each space group's standard setting. Each crystal was relaxed beforehand in r²SCAN+rVV10 in VASP. The learned potential PET-MAD ranked its faces and endings, and with D3 chose the arrangement, and but for magnetic metals and some other magnets set the film's thinning and inner displacements and each slab's far face, which DFT holds as they are. r²SCAN+rVV10 in our DFT code (PAW, 480 eV, dipole correction) relaxed up to 6 Å on each side of the interface, and the same atoms of each slab alone, for up to three pairs of endings. The values are those of the pair with the highest work of separation less the cost of its two cuts, which is the potential's less what the bare slabs gain in DFT. Band edges are those of the unstrained bulk crystals in HSE06, plus any spin–orbit shift from r²SCAN in VASP, lined up by the atoms' potentials in each slab's middle, and followed to the interface along any field there.", "check_against_measurements": {"summary": "The barriers were compared with published measurements on 249 pairs, whatever face was measured and with a pair's two barriers related by its measured gap, and were 0.45 eV off for electrons and 0.53 for holes (root mean square), with the largest misses on wide gaps. Their differences between two substrates under one metal beat predicting none, though for electrons only narrowly without the gaps of over 5 eV, but those between two metals on one substrate didn't: they were 0.44 eV off against 0.38, though 70% of those measured at 0.2 eV or more had the right sign. The works were compared with those of 62 pairs, mostly from liquid drops on ceramics or glass and then raised by 28% (the median by which the solid metals' calculated surface energies exceed their liquids' measured surface tensions), and were 0.76 J/m² too high on average, most of all on nitrides, SiC and diamond, and their differences were worse than predicting none (1.04 against 0.54 J/m²). The dipole is unchecked. Where two metals' barriers were calculated to differ by 0.65 eV or more, the measured difference was typically a third of that, so a ranking of metals is the calculation's, and may not hold in real contacts. The 25 electron barriers that were calculated at 0.6 eV or less, with 1.5 eV or more for holes, were 0.5 eV too low on average. About a fifth of the library was added after this comparison: most of its magnets, ordered alloys and semimetals, every crystal of over 24 atoms, and those with Pr, Nd or a noble gas. Eleven electron barriers with those metals, seven of them Cr's, were then 0.77 eV off, or 0.43 without Cr on BN, which was 2.2 eV too low. Three more were stopped unfinished.", "properties": {"electron barrier": {"bar": "missed, with an error in a change of substrate of 0.63 eV, against a bar of 0.40 and 1.31 for predicting no change", "least_change_taken_as_resolved": "0.65 eV"}, "hole barrier": {"bar": "missed, with an error in a change of substrate of 0.80 eV, against a bar of 0.40 and 1.71 for predicting no change", "least_change_taken_as_resolved": "0.8 eV"}}, "failed": {"a barrier's change between two metals on one substrate": "an error of 0.44 eV, against a bar of 0.40 and 0.38 for predicting no change", "work of separation": "an error in a change of 1.04 J/m², against a bar of 0.45 and 0.54 for predicting no change"}}, "known_limit": "Against measurements of liquid metals on crystals with a gap, this method's works of separation did worse than predicting no change. They are those of ideal, clean faces, and can be many times the measured ones, above all on diamond, SiC and nitrides. Where our DFT code holds a lanthanide's 4f shell in the core, it uses pslibrary's PAW files with an added f projector. That projector was set by agreement with VASP, so a repeat in VASP isn't wholly independent.", "warnings": ["The 4f electrons of Gd are held in the core, as for a trivalent atom, by pslibrary's PAW files with an added f projector that was set by agreement with VASP.", "Only those faces of SrTa₂O₆ that have small cells were tried, so it may have one of lower energy.", "Nothing tests how far the two crystals would react in time, or whether this interface could be grown. Other faces, endings or oxygen contents can give very different values."], "caution": "Some of these results are doubtful; see the notes after them.", "substrate": {"formula": "SrTa2O6", "space_group": "Pnma", "lattice_lengths_A": [11.004, 7.622, 5.608], "face": "(100)", "cells_in_the_ending": 1, "outer_planes_before_relaxing": "SrO₂, Ta₂O₂ at 1.3 Å, O₂ at 2.1 Å, O₂ at 2.9 Å", "on_the_relaxed_bare_face": "each element's outermost atom lies at a depth of 0.0 Å for O, 0.4 Å for Sr and 1.6 Å for Ta", "hse06_gap_eV": 4.8, "r2scan_rvv10_gap_without_spin_orbit_coupling_eV": 3.81, "spin_orbit_coupling_included": true, "bare_ionisation_energy_eV": 7.84, "bare_electron_affinity_eV": 3.03}, "film": {"formula": "Gd2BiO2", "space_group": "I4/mmm", "lattice_lengths_A": [3.882, 3.882, 13.511], "face": "(001)", "cells_in_the_ending": 1, "outer_planes_before_relaxing": "Gd, O₂ at 1.1 Å, Gd at 2.3 Å", "on_the_relaxed_bare_face": "each element's outermost atom lies at a depth of 0.0 Å for Gd, 1.1 Å for O and 4.5 Å for Bi", "note": "The lattice lengths are the unstrained crystal's, and the bare levels the strained film's.", "bare_work_function_eV": 4.13}, "fit": "6 cells of Gd₂BiO₂(001) on 2 of SrTa₂O₆(100), with [010] along [010], in 85.5 Å² and 204 atoms; the film is strained by −1.8% and −3.7% in the plane and +2.0% along its normal", "values": {"electron_barrier_eV": 0.3, "hole_barrier_eV": 4.51, "work_of_separation_J_per_m2": 1.6, "shortest_distance_across_A": 2.39, "interface_dipole_eV": 0.79}, "standard_errors": {"electron_barrier_eV": 0.2, "hole_barrier_eV": 0.2, "interface_dipole_eV": 0.2}, "definitions": {"electron_barrier_eV": "The substrate's conduction edge less the Fermi level.", "hole_barrier_eV": "The Fermi level less the substrate's valence edge.", "work_of_separation_J_per_m2": "The energy to part the interface into two relaxed slabs, with the film still strained.", "shortest_distance_across_A": "The shortest distance between an atom of the substrate and one of the film.", "interface_dipole_eV": "How far joining raises the film's levels against the substrate's, from where a common vacuum level puts them.", "standard_errors": "Rough allowances for tied endings, a field in a slab, charge in r²SCAN's bands or a semimetal's gap on the k-mesh. They aren't statistical, and leave out the method's own error."}, "search": ["the learned potential PET-MAD, with D3's dispersion, relaxed 32 placings of 2 pairs of endings, and has a work of separation of 1.74 J/m² for this one", "SrTa₂O₆ ends, before relaxing and in one cell of its face, in SrO₂, Ta₂O₂ at 1.3 Å, O₂ at 2.1 Å, O₂ at 2.9 Å", "Gd₂BiO₂ ends, before relaxing and in one cell of its face, in Gd, O₂ at 1.1 Å, Gd at 2.3 Å", "the potential has no spin, and was given Y in place of Gd"], "other_endings": ["in the same DFT with Gd₂BiO₂ ending in Bi, Gd at 2.3 Å, which ranks 1.23 J/m² behind: electron barrier 0.82 eV, hole barrier 3.98 eV, dipole +1.22 eV and work of separation 0.37 J/m², with a bare work function of 5.08 eV for Gd₂BiO₂ and Bi–O nearest across (its joined cell's furthest atom, of Bi, moved 1.22 Å; less sure, for a rearranged joined cell and an unsettled relaxation)"], "bonding": "shortest distance across 2.39 Å (Gd–O, the film's atom first); contacts within 1.17 times their covalent radii and 0.7 Å of both atoms' shortest: Gd–O 12.9 per nm² at 2.39–2.78 Å, Gd–Sr 1.2 per nm² at 3.37 Å, Gd–Ta 2.3 per nm² at 3.63–3.64 Å", "structure": {"cell_A": [[0.0, 7.622, 0.0], [-11.217, 0.0, 0.0], [0.0, 0.0, 48.0]], "symbols": "O O Sr O Ta Ta O O O O O O Ta Ta O Sr O O O O Sr O Ta Ta O O O O O O Ta Ta O Sr O O O O Sr O Ta Ta O O O O O O Ta Ta O Sr O O O O Sr O Ta Ta O O O O O O Ta Ta O Sr O O O O Sr O Ta Ta O O O O O O Ta Ta O Sr O O O O Sr O Ta Ta O O O O O O Ta Ta O Sr O O O O Sr O Ta Ta O O O O O O Ta Ta O Sr O O O O Sr O Ta Ta O O O O O O Ta Ta O Sr O O Bi Gd O O Gd Bi Gd O O Gd Bi Gd O O Gd Bi Gd O O Gd Bi Gd O O Gd Bi Gd O O Gd Bi Gd O O Gd Bi Gd O O Gd Bi Gd O O Gd Bi Gd O O Gd Bi Gd O O Gd Bi Gd O O Gd", "substrate_atoms": 144, "positions_from_the_learned_potential_A": [[-2.36, 0.17, 6.57], [-2.35, 3.65, 6.57], [-0.77, 1.91, 6.96], [-3.62, 5.72, 8.02], [-3.17, 7.59, 8.16], [-3.17, 3.85, 8.16], [-2.86, 1.91, 8.53], [-5.08, 3.45, 8.54], [-5.08, 0.36, 8.54], [-2.01, 4.26, 9.64], [-2.02, 7.18, 9.64], [-5.36, 5.72, 10.29], [-0.23, 0.01, 10.3], [-0.23, 3.79, 10.3], [-0.74, 1.91, 10.47], [-3.02, 5.72, 11.5], [-4.39, 0.27, 11.6], [-4.39, 3.55, 11.6], [-1.22, 7.36, 12.14], [-1.22, 4.08, 12.14], [-2.59, 1.91, 12.31], [-4.82, 5.72, 13.3], [-5.4, 7.59, 13.44], [-5.4, 3.84, 13.44], [-0.18, 1.91, 13.49], [-3.59, 3.43, 14.21], [-3.59, 0.38, 14.21], [-0.78, 4.19, 15.03], [-0.78, 7.24, 15.03], [-2.99, 5.72, 15.76], [-2.59, 0.03, 15.8], [-2.59, 3.78, 15.8], [-2.01, 1.91, 15.94], [-5.39, 5.72, 16.94], [-4.03, 0.26, 17.11], [-4.03, 3.55, 17.11], [-1.58, 7.36, 17.64], [-1.58, 4.08, 17.64], [-0.21, 1.91, 17.81], [-3.59, 5.72, 18.8], [-3.02, 7.59, 18.94], [-3.02, 3.84, 18.94], [-2.62, 1.91, 18.99], [-4.83, 3.43, 19.71], [-4.83, 0.38, 19.71], [-2.02, 4.19, 20.53], [-2.02, 7.24, 20.53], [-5.43, 5.72, 21.26], [-0.21, 0.03, 21.31], [-0.21, 3.78, 21.31], [-0.79, 1.91, 21.45], [-3.02, 5.72, 22.44], [-4.38, 0.26, 22.61], [-4.38, 3.55, 22.61], [-1.24, 7.3, 23.19], [-1.25, 4.09, 23.21], [-2.57, 1.86, 23.31], [-4.9, 5.7, 24.41], [-5.27, 0.1, 24.39], [-5.38, 3.81, 24.35], [-0.18, 1.87, 24.35], [-3.54, 3.48, 25.45], [-3.62, 0.38, 25.18], [-0.66, 3.74, 26.16], [-0.63, 7.55, 26.2], [-2.2, 5.58, 27.15], [-2.06, 7.58, 27.59], [-2.48, 3.64, 26.98], [-1.94, 1.97, 27.93], [-4.71, 5.85, 26.84], [-3.78, 7.46, 28.46], [-3.8, 3.92, 28.36], [-7.97, 0.17, 6.57], [-7.96, 3.65, 6.57], [-6.37, 1.91, 6.96], [-9.23, 5.72, 8.02], [-8.78, 7.59, 8.16], [-8.78, 3.85, 8.16], [-8.47, 1.91, 8.53], [-10.69, 3.45, 8.54], [-10.69, 0.36, 8.54], [-7.62, 4.26, 9.64], [-7.62, 7.18, 9.64], [-10.96, 5.72, 10.29], [-5.84, 0.01, 10.3], [-5.84, 3.79, 10.3], [-6.35, 1.91, 10.47], [-8.63, 5.72, 11.5], [-10.0, 0.27, 11.6], [-9.99, 3.55, 11.6], [-6.83, 7.36, 12.14], [-6.83, 4.08, 12.14], [-8.2, 1.91, 12.31], [-10.43, 5.72, 13.3], [-11.0, 7.59, 13.44], [-11.0, 3.84, 13.44], [-5.79, 1.91, 13.49], [-9.19, 3.43, 14.21], [-9.19, 0.38, 14.21], [-6.39, 4.19, 15.03], [-6.39, 7.24, 15.03], [-8.6, 5.72, 15.76], [-8.2, 0.03, 15.8], [-8.2, 3.78, 15.8], [-7.62, 1.91, 15.94], [-11.0, 5.72, 16.94], [-9.64, 0.26, 17.11], [-9.64, 3.55, 17.11], [-7.19, 7.36, 17.64], [-7.19, 4.08, 17.64], [-5.82, 1.91, 17.81], [-9.2, 5.72, 18.8], [-8.62, 7.59, 18.94], [-8.62, 3.84, 18.94], [-8.23, 1.91, 18.99], [-10.44, 3.43, 19.71], [-10.44, 0.38, 19.71], [-7.63, 4.19, 20.53], [-7.63, 7.24, 20.53], [-11.03, 5.72, 21.26], [-5.82, 0.03, 21.31], [-5.82, 3.78, 21.31], [-6.4, 1.91, 21.45], [-8.63, 5.72, 22.44], [-9.99, 0.26, 22.61], [-9.99, 3.55, 22.61], [-6.83, 7.36, 23.12], [-6.86, 4.1, 23.2], [-8.2, 1.86, 23.15], [-10.52, 5.68, 24.56], [-11.04, 7.61, 24.43], [-11.02, 3.75, 24.4], [-5.86, 1.95, 24.42], [-9.15, 3.36, 25.28], [-9.19, 0.45, 25.26], [-6.18, 3.99, 26.18], [-6.24, 7.52, 26.15], [-8.18, 5.72, 26.41], [-8.05, 0.06, 26.67], [-8.0, 3.77, 26.68], [-7.71, 1.92, 27.38], [-10.63, 5.63, 27.12], [-8.86, 7.34, 28.35], [-8.85, 4.1, 28.35], [-2.5, 0.06, 41.43], [-4.37, 5.77, 38.97], [-2.5, 5.78, 37.79], [-4.37, 0.06, 37.83], [-2.51, 0.06, 36.7], [-4.36, 5.78, 34.45], [-6.24, 3.82, 32.16], [-4.35, 0.08, 31.14], [-2.51, 5.79, 31.34], [-4.23, 5.76, 30.11], [-9.98, 0.06, 41.43], [-0.64, 5.77, 38.97], [-9.98, 5.78, 37.79], [-0.63, 0.06, 37.83], [-9.98, 0.06, 36.7], [-0.63, 5.78, 34.45], [-2.48, 3.81, 32.34], [-0.63, 0.11, 31.34], [-9.98, 5.79, 31.14], [-0.71, 5.93, 30.26], [-6.24, 0.06, 41.43], [-8.11, 5.77, 38.97], [-6.24, 5.78, 37.79], [-8.11, 0.06, 37.83], [-6.24, 0.06, 36.7], [-8.1, 5.78, 34.45], [-9.99, 3.82, 32.21], [-8.09, 0.08, 31.04], [-6.23, 5.76, 30.9], [-8.19, 5.77, 29.98], [-2.5, 3.87, 41.43], [-4.37, 1.96, 38.97], [-2.5, 1.96, 37.79], [-4.37, 3.87, 37.83], [-2.51, 3.87, 36.7], [-4.36, 1.96, 34.45], [-6.24, 0.08, 32.18], [-4.33, 3.82, 31.12], [-2.5, 1.94, 31.13], [-4.25, 1.94, 29.89], [-9.98, 3.87, 41.43], [-0.64, 1.96, 38.97], [-9.98, 1.96, 37.79], [-0.63, 3.87, 37.83], [-9.98, 3.87, 36.7], [-0.63, 1.96, 34.45], [-2.56, 0.11, 32.44], [-0.66, 3.85, 30.95], [-9.98, 1.94, 30.98], [-0.7, 1.85, 30.02], [-6.24, 3.87, 41.43], [-8.11, 1.96, 38.97], [-6.24, 1.96, 37.79], [-8.11, 3.87, 37.83], [-6.24, 3.87, 36.7], [-8.1, 1.96, 34.45], [-9.9, 0.11, 32.33], [-8.12, 3.82, 31.04], [-6.22, 1.96, 30.77], [-8.17, 1.95, 29.82]], "relaxed_positions_A": [[-2.36, 0.17, 6.57], [-2.35, 3.65, 6.57], [-0.77, 1.91, 6.96], [-3.62, 5.72, 8.02], [-3.17, 7.59, 8.16], [-3.17, 3.85, 8.16], [-2.86, 1.91, 8.53], [-5.08, 3.45, 8.54], [-5.08, 0.36, 8.54], [-2.01, 4.26, 9.64], [-2.02, 7.18, 9.64], [-5.36, 5.72, 10.29], [-0.23, 0.01, 10.3], [-0.23, 3.79, 10.3], [-0.74, 1.91, 10.47], [-3.02, 5.72, 11.5], [-4.39, 0.27, 11.6], [-4.39, 3.55, 11.6], [-1.22, 7.36, 12.14], [-1.22, 4.08, 12.14], [-2.59, 1.91, 12.31], [-4.82, 5.72, 13.3], [-5.4, 7.59, 13.44], [-5.4, 3.84, 13.44], [-0.18, 1.91, 13.49], [-3.59, 3.43, 14.21], [-3.59, 0.38, 14.21], [-0.78, 4.19, 15.03], [-0.78, 7.24, 15.03], [-2.99, 5.72, 15.76], [-2.59, 0.03, 15.8], [-2.59, 3.78, 15.8], [-2.01, 1.91, 15.94], [-5.39, 5.72, 16.94], [-4.03, 0.26, 17.11], [-4.03, 3.55, 17.11], [-1.58, 7.36, 17.64], [-1.58, 4.08, 17.64], [-0.21, 1.91, 17.81], [-3.59, 5.72, 18.8], [-3.02, 7.59, 18.94], [-3.02, 3.84, 18.94], [-2.62, 1.91, 18.99], [-4.83, 3.43, 19.71], [-4.83, 0.38, 19.71], [-2.02, 4.19, 20.53], [-2.02, 7.24, 20.53], [-5.43, 5.72, 21.26], [-0.21, 0.03, 21.31], [-0.21, 3.78, 21.31], [-0.79, 1.91, 21.45], [-3.02, 5.72, 22.44], [-4.38, 0.26, 22.61], [-4.38, 3.55, 22.61], [-1.22, 7.32, 23.17], [-1.22, 4.12, 23.17], [-2.58, 1.91, 23.45], [-5.01, 5.72, 24.37], [-5.3, 0.07, 24.41], [-5.3, 3.75, 24.41], [-0.18, 1.91, 24.32], [-3.64, 3.51, 25.21], [-3.64, 0.3, 25.21], [-0.65, 3.75, 26.18], [-0.65, 7.69, 26.18], [-2.12, 5.72, 27.15], [-2.06, 7.65, 27.55], [-2.06, 3.81, 27.55], [-2.06, 1.92, 28.07], [-4.56, 5.72, 26.77], [-3.73, 7.42, 28.48], [-3.73, 4.04, 28.49], [-7.97, 0.17, 6.57], [-7.96, 3.65, 6.57], [-6.37, 1.91, 6.96], [-9.23, 5.72, 8.02], [-8.78, 7.59, 8.16], [-8.78, 3.85, 8.16], [-8.47, 1.91, 8.53], [-10.69, 3.45, 8.54], [-10.69, 0.36, 8.54], [-7.62, 4.26, 9.64], [-7.62, 7.18, 9.64], [-10.96, 5.72, 10.29], [-5.84, 0.01, 10.3], [-5.84, 3.79, 10.3], [-6.35, 1.91, 10.47], [-8.63, 5.72, 11.5], [-10.0, 0.27, 11.6], [-9.99, 3.55, 11.6], [-6.83, 7.36, 12.14], [-6.83, 4.08, 12.14], [-8.2, 1.91, 12.31], [-10.43, 5.72, 13.3], [-11.0, 7.59, 13.44], [-11.0, 3.84, 13.44], [-5.79, 1.91, 13.49], [-9.19, 3.43, 14.21], [-9.19, 0.38, 14.21], [-6.39, 4.19, 15.03], [-6.39, 7.24, 15.03], [-8.6, 5.72, 15.76], [-8.2, 0.03, 15.8], [-8.2, 3.78, 15.8], [-7.62, 1.91, 15.94], [-11.0, 5.72, 16.94], [-9.64, 0.26, 17.11], [-9.64, 3.55, 17.11], [-7.19, 7.36, 17.64], [-7.19, 4.08, 17.64], [-5.82, 1.91, 17.81], [-9.2, 5.72, 18.8], [-8.62, 7.59, 18.94], [-8.62, 3.84, 18.94], [-8.23, 1.91, 18.99], [-10.44, 3.43, 19.71], [-10.44, 0.38, 19.71], [-7.63, 4.19, 20.53], [-7.63, 7.24, 20.53], [-11.03, 5.72, 21.26], [-5.82, 0.03, 21.31], [-5.82, 3.78, 21.31], [-6.4, 1.91, 21.45], [-8.63, 5.72, 22.44], [-9.99, 0.26, 22.61], [-9.99, 3.55, 22.61], [-6.84, 7.37, 23.08], [-6.84, 4.06, 23.08], [-8.17, 1.91, 23.19], [-10.54, 5.72, 24.59], [-11.02, 7.65, 24.42], [-11.02, 3.79, 24.42], [-5.96, 1.91, 24.48], [-9.17, 3.36, 25.25], [-9.17, 0.46, 25.24], [-6.24, 4.02, 26.2], [-6.24, 7.42, 26.19], [-8.29, 5.72, 26.4], [-8.04, 0.04, 26.68], [-8.04, 3.78, 26.68], [-7.74, 1.91, 27.34], [-10.65, 5.72, 27.15], [-8.79, 7.35, 28.41], [-8.78, 4.1, 28.42], [-2.43, 0.01, 41.62], [-4.3, 5.73, 39.16], [-2.43, 5.73, 37.98], [-4.3, 0.02, 38.02], [-2.43, 0.02, 36.89], [-4.29, 5.73, 34.64], [-6.17, 3.78, 32.29], [-4.26, 0.07, 31.24], [-2.43, 5.73, 31.43], [-4.18, 5.73, 30.16], [-9.9, 0.01, 41.62], [-0.56, 5.73, 39.16], [-9.91, 5.73, 37.98], [-0.56, 0.02, 38.02], [-9.91, 0.02, 36.89], [-0.55, 5.73, 34.64], [-2.45, 3.78, 32.54], [-0.56, 0.05, 31.33], [-9.9, 5.73, 31.24], [-0.64, 5.74, 30.29], [-6.17, 0.01, 41.62], [-8.04, 5.73, 39.16], [-6.17, 5.73, 37.98], [-8.04, 0.02, 38.02], [-6.17, 0.02, 36.89], [-8.03, 5.73, 34.64], [-9.85, 3.79, 32.42], [-8.03, 0.06, 31.14], [-6.16, 5.73, 31.07], [-8.1, 5.73, 30.03], [-2.43, 3.82, 41.62], [-4.3, 1.92, 39.16], [-2.43, 1.92, 37.98], [-4.3, 3.83, 38.02], [-2.43, 3.83, 36.89], [-4.29, 1.92, 34.64], [-6.17, 0.07, 32.29], [-4.26, 3.77, 31.24], [-2.43, 1.92, 31.24], [-4.14, 1.92, 29.91], [-9.9, 3.82, 41.62], [-0.56, 1.92, 39.16], [-9.91, 1.92, 37.98], [-0.56, 3.83, 38.02], [-9.91, 3.83, 36.89], [-0.55, 1.92, 34.64], [-2.45, 0.07, 32.54], [-0.56, 3.8, 31.33], [-9.89, 1.92, 31.1], [-0.61, 1.92, 30.11], [-6.17, 3.82, 41.62], [-8.04, 1.92, 39.16], [-6.17, 1.92, 37.98], [-8.04, 3.83, 38.02], [-6.17, 3.83, 36.89], [-8.03, 1.92, 34.64], [-9.85, 0.06, 32.42], [-8.03, 3.78, 31.14], [-6.15, 1.92, 30.82], [-8.11, 1.92, 29.82]], "largest_force_eV_per_A": 0.23}, "notes_on_the_results": {"warnings": ["The Fermi level has reached r²SCAN's own conduction band, whose carriers hold it back, so the barriers are less sure. The edges are read just behind the relaxed atoms.", "The joined cell has rearranged, moving an atom of Sr in SrTa₂O₆ by 1.4 Å, and another search could end elsewhere.", "Relaxation hadn't settled in the joined cell (0.23 eV/Å)."]}, "run_times": ["structure search with the learned potential PET-MAD and D3 (204 atoms): 490 s on 16 vCPUs (AMD EPYC).", "r²SCAN+rVV10 potentials and edges of a bulk crystal in our DFT code (36 atoms): 10 s on 16 vCPUs (AMD EPYC).", "HSE06 band edges of a bulk crystal in our DFT code (36 atoms): 20 s on 60 vCPUs (AMD EPYC).", "r²SCAN+rVV10 relaxation of a slab in our DFT code, 8 runs (60 to 204 atoms): 196 to 11,692 s each on 16 vCPUs (Intel Xeon).", "r²SCAN+rVV10 single point of a slab in our DFT code, 2 runs (204 atoms): 2,438 to 2,956 s each on 60 vCPUs (AMD EPYC, Intel Xeon).", "r²SCAN+rVV10 relaxation of a slab in our DFT code (144 atoms): 188 s on 16 vCPUs (Intel Xeon).", "r²SCAN+rVV10 single point of a slab in our DFT code (144 atoms): 276 s on 16 vCPUs (Intel Xeon).", "r²SCAN+rVV10 single point of a slab in our DFT code, 2 runs (60 atoms): 278 to 582 s each on 16 vCPUs (Intel Xeon)."]}